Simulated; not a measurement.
{"material": "Fm-3m Cu(110) on P-3m1 CaZn₂As₂(0001)", "family": "metals on semiconductors and insulators", "design": {"substrate": "CaZn2As2", "film": "Cu", "fit": 1}, "method": "One abrupt interface between two stoichiometric slabs in vacuum, at 0 K, with the film strained to the substrate. Indices are on the axes of each space group's standard setting. Each crystal was relaxed beforehand in r²SCAN+rVV10 in VASP. The learned potential PET-MAD ranked its faces and endings, and with D3 chose the arrangement, and but for magnetic metals and some other magnets set the film's thinning and inner displacements and each slab's far face, which DFT holds as they are. r²SCAN+rVV10 in our DFT code (PAW, 480 eV, dipole correction) relaxed up to 6 Å on each side of the interface, and the same atoms of each slab alone, for up to three pairs of endings. The values are those of the pair with the highest work of separation less the cost of its two cuts, which is the potential's less what the bare slabs gain in DFT. Band edges are those of the unstrained bulk crystals in HSE06, plus any spin–orbit shift from r²SCAN in VASP, lined up by the atoms' potentials in each slab's middle, and followed to the interface along any field there.", "check_against_measurements": {"summary": "The barriers were compared with published measurements on 249 pairs, whatever face was measured and with a pair's two barriers related by its measured gap, and were 0.45 eV off for electrons and 0.53 for holes (root mean square), with the largest misses on wide gaps. Their differences between two substrates under one metal beat predicting none, though for electrons only narrowly without the gaps of over 5 eV, but those between two metals on one substrate didn't: they were 0.44 eV off against 0.38, though 70% of those measured at 0.2 eV or more had the right sign. The works were compared with those of 62 pairs, mostly from liquid drops on ceramics or glass and then raised by 28% (the median by which the solid metals' calculated surface energies exceed their liquids' measured surface tensions), and were 0.76 J/m² too high on average, most of all on nitrides, SiC and diamond, and their differences were worse than predicting none (1.04 against 0.54 J/m²). The dipole is unchecked. Where two metals' barriers were calculated to differ by 0.65 eV or more, the measured difference was typically a third of that, so a ranking of metals is the calculation's, and may not hold in real contacts. The 25 electron barriers that were calculated at 0.6 eV or less, with 1.5 eV or more for holes, were 0.5 eV too low on average. About a fifth of the library was added after this comparison: most of its magnets, ordered alloys and semimetals, every crystal of over 24 atoms, and those with Pr, Nd or a noble gas. Eleven electron barriers with those metals, seven of them Cr's, were then 0.77 eV off, or 0.43 without Cr on BN, which was 2.2 eV too low. Three more were stopped unfinished.", "properties": {"electron barrier": {"bar": "missed, with an error in a change of substrate of 0.63 eV, against a bar of 0.40 and 1.31 for predicting no change", "least_change_taken_as_resolved": "0.65 eV"}, "hole barrier": {"bar": "missed, with an error in a change of substrate of 0.80 eV, against a bar of 0.40 and 1.71 for predicting no change", "least_change_taken_as_resolved": "0.8 eV"}}, "failed": {"a barrier's change between two metals on one substrate": "an error of 0.44 eV, against a bar of 0.40 and 0.38 for predicting no change", "work of separation": "an error in a change of 1.04 J/m², against a bar of 0.45 and 0.54 for predicting no change"}}, "known_limit": "Against measurements of liquid metals on crystals with a gap, this method's works of separation did worse than predicting no change. They are those of ideal, clean faces, and can be many times the measured ones, above all on diamond, SiC and nitrides.", "warnings": ["Nothing tests how far the two crystals would react in time, or whether this interface could be grown. Other faces, endings or oxygen contents can give very different values."], "substrate": {"formula": "CaZn2As2", "space_group": "P-3m1", "lattice_lengths_A": [4.134, 4.134, 6.963], "face": "(0001)", "cells_in_the_ending": 1, "outer_planes_before_relaxing": "Zn, As at 0.8 Å, Ca at 2.6 Å", "on_the_relaxed_bare_face": "each element's outermost atom lies at a depth of 0.0 Å for Zn, 0.4 Å for As and 2.3 Å for Ca", "hse06_gap_eV": 1.21, "r2scan_rvv10_gap_without_spin_orbit_coupling_eV": 0.89, "spin_orbit_coupling_included": true, "bare_ionisation_energy_eV": 4.57, "bare_electron_affinity_eV": 3.36}, "film": {"formula": "Cu", "space_group": "Fm-3m", "lattice_lengths_A": [3.569, 3.569, 3.569], "face": "(110)", "cells_in_the_ending": 1, "outer_planes_before_relaxing": "Cu, Cu at 1.3 Å, Cu at 2.5 Å", "note": "The lattice lengths are the unstrained crystal's, and the bare levels the strained film's.", "bare_work_function_eV": 4.49}, "fit": "8 cells of Cu(110) on 5 of CaZn₂As₂(0001), with [001] along [1-100], in 74.0 Å² and 180 atoms; the film is strained by +2.4% and +0.3% in the plane and −0.5% along its normal", "values": {"electron_barrier_eV": 0.87, "hole_barrier_eV": 0.35, "work_of_separation_J_per_m2": 2.21, "shortest_distance_across_A": 2.41, "interface_dipole_eV": 0.26}, "standard_errors": {}, "definitions": {"electron_barrier_eV": "The substrate's conduction edge less the Fermi level.", "hole_barrier_eV": "The Fermi level less the substrate's valence edge.", "work_of_separation_J_per_m2": "The energy to part the interface into two relaxed slabs, with the film still strained.", "shortest_distance_across_A": "The shortest distance between an atom of the substrate and one of the film.", "interface_dipole_eV": "How far joining raises the film's levels against the substrate's, from where a common vacuum level puts them."}, "search": ["the learned potential PET-MAD, with D3's dispersion, relaxed 32 placings, and has a work of separation of 2.37 J/m² for this one", "CaZn₂As₂ ends, before relaxing and in one cell of its face, in Zn, As at 0.8 Å, Ca at 2.6 Å"], "other_endings": [], "bonding": "shortest distance across 2.41 Å (Cu–Zn, the film's atom first); contacts within 1.17 times their covalent radii and 0.7 Å of both atoms' shortest: Cu–Zn 28.4 per nm² at 2.41–2.78 Å, Cu–As 10.8 per nm² at 2.42–2.86 Å", "structure": {"cell_A": [[0.0, 7.16, 0.0], [-10.334, -3.58, 0.0], [0.0, 0.0, 51.84]], "symbols": "Zn As Ca As Zn Zn As Ca As Zn Zn As Ca As Zn Zn As Ca As Zn Zn As Ca As Zn Zn As Ca As Zn Zn As Ca As Zn Zn As Ca As Zn Zn As Ca As Zn Zn As Ca As Zn Zn As Ca As Zn Zn As Ca As Zn Zn As Ca As Zn Zn As Ca As Zn Zn As Ca As Zn Zn As Ca As Zn Zn As Ca As Zn Zn As Ca As Zn Zn As Ca As Zn Zn As Ca As Zn Cu Cu Cu Cu Cu Cu Cu Cu Cu Cu Cu Cu Cu Cu Cu Cu Cu Cu Cu Cu Cu Cu Cu Cu Cu Cu Cu Cu Cu Cu Cu Cu Cu Cu Cu Cu Cu Cu Cu Cu Cu Cu Cu Cu Cu Cu Cu Cu Cu Cu Cu Cu Cu Cu Cu Cu Cu Cu Cu Cu Cu Cu Cu Cu Cu Cu Cu Cu Cu Cu Cu Cu Cu Cu Cu Cu Cu Cu Cu Cu", "substrate_atoms": 100, "positions_from_the_learned_potential_A": [[-6.2, 1.19, 6.79], [-8.27, 2.39, 7.16], [-8.26, 0.0, 9.1], [-6.2, 1.19, 10.9], [-8.27, 2.39, 11.67], [-6.2, 1.19, 13.49], [-8.27, 2.39, 14.26], [-8.27, -0.0, 16.06], [-6.2, 1.19, 17.86], [-8.27, 2.39, 18.63], [-6.2, 1.19, 20.45], [-8.27, 2.39, 21.22], [-8.27, -0.0, 23.02], [-6.2, 1.19, 24.82], [-8.27, 2.39, 25.6], [-6.2, 1.19, 27.41], [-8.29, 2.38, 28.18], [-8.31, -0.0, 29.98], [-6.19, 1.21, 31.58], [-8.12, 2.43, 32.62], [-2.07, 1.19, 6.79], [-4.14, 2.39, 7.16], [-4.13, 0.0, 9.1], [-2.07, 1.19, 10.9], [-4.13, 2.39, 11.67], [-2.07, 1.19, 13.49], [-4.13, 2.39, 14.26], [-4.13, -0.0, 16.06], [-2.07, 1.19, 17.86], [-4.13, 2.39, 18.63], [-2.07, 1.19, 20.45], [-4.13, 2.39, 21.22], [-4.13, -0.0, 23.02], [-2.07, 1.19, 24.82], [-4.13, 2.39, 25.6], [-2.07, 1.19, 27.41], [-4.13, 2.39, 28.17], [-4.11, 0.02, 29.91], [-2.16, 1.22, 31.82], [-4.31, 2.51, 32.59], [-4.13, 4.77, 6.79], [-6.2, -1.19, 7.16], [-6.2, 3.58, 9.1], [-4.13, 4.77, 10.9], [-6.2, -1.19, 11.67], [-4.13, 4.77, 13.49], [-6.2, -1.19, 14.26], [-6.2, 3.58, 16.06], [-4.13, 4.77, 17.86], [-6.2, -1.19, 18.63], [-4.13, 4.77, 20.45], [-6.2, -1.19, 21.22], [-6.2, 3.58, 23.02], [-4.13, 4.77, 24.82], [-6.2, -1.19, 25.6], [-4.13, 4.77, 27.41], [-6.21, -1.19, 28.17], [-6.23, 3.6, 29.91], [-4.15, 4.8, 31.6], [-6.05, -1.06, 32.59], [-8.27, -2.39, 6.79], [-0.0, 2.39, 7.16], [-10.33, -3.57, 9.1], [-8.27, -2.39, 10.9], [0.0, 2.39, 11.67], [-8.27, -2.39, 13.49], [0.0, 2.39, 14.26], [0.0, 0.0, 16.06], [-8.27, -2.39, 17.86], [0.0, 2.39, 18.63], [-8.27, -2.39, 20.45], [0.0, 2.39, 21.22], [0.0, 0.0, 23.02], [-8.27, -2.39, 24.82], [0.0, 2.39, 25.6], [-8.27, -2.39, 27.41], [-0.0, 2.38, 28.2], [-0.01, 0.0, 30.06], [-8.18, -2.36, 31.8], [-10.32, -1.19, 32.67], [-10.33, 1.19, 6.79], [-2.07, 5.97, 7.16], [-2.06, 3.58, 9.1], [-0.0, 4.77, 10.9], [-2.07, 5.97, 11.67], [0.0, 4.77, 13.49], [-2.07, 5.97, 14.26], [-2.07, 3.58, 16.06], [0.0, 4.77, 17.86], [-2.07, 5.97, 18.63], [0.0, 4.77, 20.45], [-2.07, 5.97, 21.22], [-2.07, 3.58, 23.02], [0.0, 4.77, 24.82], [-2.07, 5.97, 25.6], [0.0, 4.77, 27.41], [-2.05, 5.96, 28.19], [-2.04, 3.58, 29.99], [-10.33, 1.21, 31.88], [-2.21, 6.0, 32.64], [-7.72, 2.54, 45.05], [-6.43, 0.75, 43.93], [-7.72, 2.54, 42.64], [-6.43, 0.75, 41.41], [-7.72, 2.54, 40.19], [-6.43, 0.75, 38.93], [-7.72, 2.54, 37.72], [-6.42, 0.79, 36.45], [-7.78, 2.51, 35.25], [-6.4, 0.92, 33.98], [-7.72, -1.04, 45.05], [-6.43, 4.33, 43.93], [-7.72, -1.04, 42.64], [-6.43, 4.33, 41.41], [-7.72, -1.04, 40.19], [-6.42, 4.33, 38.93], [-7.71, -1.04, 37.7], [-6.42, 4.32, 36.44], [-7.68, -1.0, 35.19], [-6.5, 4.19, 33.99], [-10.3, 2.54, 45.05], [-9.01, 0.75, 43.93], [-10.3, 2.54, 42.64], [-9.01, 0.75, 41.41], [-10.31, 2.54, 40.19], [-9.01, 0.75, 38.94], [-10.3, 2.53, 37.72], [-9.01, 0.73, 36.48], [-10.3, 2.57, 35.26], [-9.07, 0.7, 34.04], [-10.3, -1.04, 45.05], [-9.01, -2.83, 43.93], [-10.3, -1.04, 42.64], [-9.01, -2.83, 41.41], [-10.31, -1.04, 40.19], [-9.01, -2.83, 38.95], [-10.3, -1.04, 37.74], [-9.0, -2.82, 36.49], [-10.3, -1.07, 35.27], [-9.0, -2.81, 34.05], [-2.55, 6.12, 45.05], [-1.26, 4.33, 43.93], [-2.55, 6.12, 42.64], [-1.26, 4.33, 41.41], [-2.56, 6.12, 40.19], [-1.27, 4.33, 38.94], [-2.55, 6.12, 37.73], [-1.25, 4.31, 36.48], [-2.5, 6.09, 35.25], [-1.2, 4.29, 34.04], [-2.55, 2.54, 45.05], [-1.26, 0.75, 43.93], [-2.55, 2.54, 42.64], [-1.26, 0.75, 41.41], [-2.56, 2.54, 40.19], [-1.26, 0.75, 38.95], [-2.56, 2.54, 37.7], [-1.27, 0.76, 36.49], [-2.58, 2.58, 35.21], [-1.26, 0.76, 34.05], [-5.14, -1.04, 45.05], [-3.85, 4.33, 43.93], [-5.14, -1.04, 42.64], [-3.85, 4.33, 41.41], [-5.14, -1.04, 40.19], [-3.85, 4.33, 38.94], [-5.14, -1.04, 37.7], [-3.85, 4.37, 36.46], [-5.2, -1.0, 35.18], [-3.87, 4.48, 33.99], [-5.14, 2.54, 45.05], [-3.85, 0.75, 43.93], [-5.14, 2.54, 42.64], [-3.85, 0.75, 41.41], [-5.14, 2.54, 40.19], [-3.85, 0.75, 38.93], [-5.13, 2.54, 37.7], [-3.84, 0.73, 36.45], [-5.06, 2.57, 35.19], [-3.75, 0.64, 34.0]], "relaxed_positions_A": [[-6.2, 1.19, 6.79], [-8.27, 2.39, 7.16], [-8.26, 0.0, 9.1], [-6.2, 1.19, 10.9], [-8.27, 2.39, 11.67], [-6.2, 1.19, 13.49], [-8.27, 2.39, 14.26], [-8.27, 0.0, 16.06], [-6.2, 1.19, 17.86], [-8.27, 2.39, 18.63], [-6.2, 1.19, 20.45], [-8.27, 2.39, 21.22], [-8.27, 0.0, 23.02], [-6.2, 1.19, 24.82], [-8.27, 2.39, 25.6], [-6.2, 1.19, 27.41], [-8.28, 2.38, 28.18], [-8.3, -0.0, 29.97], [-6.2, 1.21, 31.61], [-8.12, 2.44, 32.63], [-2.07, 1.19, 6.79], [-4.14, 2.39, 7.16], [-4.13, 0.0, 9.1], [-2.07, 1.19, 10.9], [-4.13, 2.39, 11.67], [-2.07, 1.19, 13.49], [-4.13, 2.39, 14.26], [-4.13, 0.0, 16.06], [-2.07, 1.19, 17.86], [-4.13, 2.39, 18.63], [-2.07, 1.19, 20.45], [-4.13, 2.39, 21.22], [-4.13, 0.0, 23.02], [-2.07, 1.19, 24.82], [-4.13, 2.39, 25.6], [-2.07, 1.19, 27.41], [-4.13, 2.39, 28.17], [-4.11, 0.01, 29.91], [-2.15, 1.22, 31.83], [-4.31, 2.5, 32.6], [-4.13, 4.77, 6.79], [-6.2, -1.19, 7.16], [-6.2, 3.58, 9.1], [-4.13, 4.77, 10.9], [-6.2, -1.19, 11.67], [-4.13, 4.77, 13.49], [-6.2, -1.19, 14.26], [-6.2, 3.58, 16.06], [-4.13, 4.77, 17.86], [-6.2, -1.19, 18.63], [-4.13, 4.77, 20.45], [-6.2, -1.19, 21.22], [-6.2, 3.58, 23.02], [-4.13, 4.77, 24.82], [-6.2, -1.19, 25.6], [-4.13, 4.77, 27.41], [-6.21, -1.19, 28.17], [-6.22, 3.59, 29.91], [-4.15, 4.79, 31.63], [-6.06, -1.08, 32.59], [-8.27, -2.39, 6.79], [-0.0, 2.39, 7.16], [-10.33, -3.57, 9.1], [-8.27, -2.39, 10.9], [0.0, 2.39, 11.67], [-8.27, -2.39, 13.49], [0.0, 2.39, 14.26], [0.0, 0.0, 16.06], [-8.27, -2.39, 17.86], [0.0, 2.39, 18.63], [-8.27, -2.39, 20.45], [0.0, 2.39, 21.22], [0.0, 0.0, 23.02], [-8.27, -2.39, 24.82], [0.0, 2.39, 25.6], [-8.27, -2.39, 27.41], [-0.0, 2.37, 28.19], [-0.0, 0.0, 30.04], [-8.18, -2.36, 31.81], [-10.32, -1.18, 32.65], [-10.33, 1.19, 6.79], [-2.07, 5.97, 7.16], [-2.06, 3.58, 9.1], [-0.0, 4.77, 10.9], [-2.07, 5.97, 11.67], [0.0, 4.77, 13.49], [-2.07, 5.97, 14.26], [-2.07, 3.58, 16.06], [0.0, 4.77, 17.86], [-2.07, 5.97, 18.63], [0.0, 4.77, 20.45], [-2.07, 5.97, 21.22], [-2.07, 3.58, 23.02], [0.0, 4.77, 24.82], [-2.07, 5.97, 25.6], [0.0, 4.77, 27.41], [-2.05, 5.96, 28.18], [-2.04, 3.58, 29.98], [-10.33, 1.2, 31.89], [-2.2, 6.01, 32.63], [-7.72, 2.54, 45.09], [-6.42, 0.75, 43.97], [-7.71, 2.54, 42.68], [-6.43, 0.75, 41.45], [-7.72, 2.54, 40.22], [-6.43, 0.75, 38.96], [-7.72, 2.54, 37.74], [-6.42, 0.79, 36.47], [-7.77, 2.52, 35.26], [-6.4, 0.91, 34.0], [-7.72, -1.04, 45.09], [-6.42, 4.33, 43.97], [-7.71, -1.04, 42.68], [-6.43, 4.33, 41.45], [-7.72, -1.04, 40.22], [-6.42, 4.34, 38.96], [-7.71, -1.04, 37.71], [-6.42, 4.32, 36.47], [-7.68, -0.99, 35.19], [-6.49, 4.2, 34.03], [-10.3, 2.54, 45.09], [-9.01, 0.75, 43.97], [-10.3, 2.54, 42.68], [-9.01, 0.75, 41.45], [-10.3, 2.54, 40.22], [-9.0, 0.75, 38.97], [-10.3, 2.54, 37.73], [-9.01, 0.73, 36.49], [-10.3, 2.57, 35.25], [-9.06, 0.72, 34.05], [-10.3, -1.04, 45.09], [-9.01, -2.83, 43.97], [-10.3, -1.04, 42.68], [-9.01, -2.83, 41.45], [-10.3, -1.04, 40.22], [-9.01, -2.83, 38.97], [-10.3, -1.04, 37.76], [-9.0, -2.81, 36.5], [-10.3, -1.06, 35.27], [-9.0, -2.8, 34.06], [-2.55, 6.12, 45.09], [-1.26, 4.33, 43.97], [-2.55, 6.12, 42.68], [-1.26, 4.33, 41.45], [-2.55, 6.12, 40.22], [-1.27, 4.33, 38.97], [-2.55, 6.12, 37.74], [-1.25, 4.31, 36.49], [-2.5, 6.1, 35.26], [-1.21, 4.3, 34.05], [-2.55, 2.54, 45.09], [-1.26, 0.75, 43.97], [-2.55, 2.54, 42.68], [-1.26, 0.75, 41.45], [-2.55, 2.54, 40.22], [-1.26, 0.75, 38.97], [-2.56, 2.54, 37.72], [-1.27, 0.76, 36.5], [-2.58, 2.58, 35.21], [-1.27, 0.78, 34.06], [-5.13, -1.04, 45.09], [-3.84, 4.33, 43.97], [-5.13, -1.04, 42.68], [-3.84, 4.33, 41.45], [-5.14, -1.04, 40.22], [-3.84, 4.33, 38.96], [-5.14, -1.03, 37.72], [-3.85, 4.36, 36.48], [-5.21, -1.01, 35.19], [-3.87, 4.48, 34.01], [-5.13, 2.54, 45.09], [-3.84, 0.75, 43.97], [-5.13, 2.54, 42.68], [-3.84, 0.75, 41.45], [-5.14, 2.54, 40.22], [-3.85, 0.76, 38.96], [-5.13, 2.55, 37.72], [-3.84, 0.73, 36.47], [-5.06, 2.56, 35.2], [-3.77, 0.64, 34.03]], "largest_force_eV_per_A": 0.018}, "run_times": ["structure search with the learned potential PET-MAD and D3 (180 atoms): 366 s on 16 vCPUs (AMD EPYC).", "r²SCAN+rVV10 potentials and edges of a bulk crystal in our DFT code (5 atoms): 8 s on 16 vCPUs (Intel Xeon).", "HSE06 band edges of a bulk crystal in our DFT code (5 atoms): 12 s on 16 vCPUs (Intel Xeon).", "r²SCAN+rVV10 relaxation of a slab in our DFT code, 3 runs (80 to 180 atoms): 206 to 957 s each on 16 vCPUs (Intel Xeon).", "r²SCAN+rVV10 single point of a slab in our DFT code (180 atoms): 1,354 s on 60 vCPUs (AMD EPYC).", "r²SCAN+rVV10 single point of a slab in our DFT code, 2 runs (80 to 100 atoms): 298 to 320 s each on 16 vCPUs (Intel Xeon)."]}